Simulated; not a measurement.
{"series": "B adsorbed at steps", "what_changes": "the surface and its step", "about": "These values are gathered from the members' own records, and the series may have further members that aren't given here. A pair of members is compared in the methods that have both. The methods disagree on it if two put it in opposite orders, each by more than any stated margin, and it's otherwise too close to tell if one is within that margin. Signs are counted likewise. A percentage is null where the mean size is within the margin. Agreement between methods doesn't show that they're right.", "quantities": [{"quantity": "the binding to the step, in eV", "methods_and_checks": [{"for": ["the A step (close-packed, with a square microfacet) on Cu(111)", "the A step (close-packed, with a square microfacet) on Ru(0001)", "the B step (close-packed, with a triangular microfacet) on Cu(111)", "the B step (close-packed, with a triangular microfacet) on Ru(0001)", "the step along [1-11] on Mo(110)"], "about": "Single points in VASP on PBEsol's structures, each stretched to the method's own bulk lattice, at 0 K and with no reconstruction. The method missed our check of whether guests gather at steps: r²SCAN+rVV10 matched 27 of 29 observations on our usual k-mesh, but so does always guessing steps. The cell's size is the largest numerical error that we found. In PBEsol tests of guests on Cu, Mo and Ru, terraces about 1.5 times as wide moved the binding by 0.01 to 0.12 eV, which is 5 to 40% of those over 0.1 eV."}, {"for": ["the step along [011] on Cu(100)"], "about": "Single points in VASP on PBEsol's structures, each stretched to the method's own bulk lattice, at 0 K and with no reconstruction. The k-mesh is about 1.4 times as dense each way as our usual one. The method missed our check of whether guests gather at steps: r²SCAN+rVV10 matched 27 of 29 observations on our usual k-mesh, but so does always guessing steps. The cell's size is the largest numerical error that we found. In PBEsol tests of guests on Cu, Mo and Ru, terraces about 1.5 times as wide moved the binding by 0.01 to 0.12 eV, which is 5 to 40% of those over 0.1 eV."}], "members": [{"member": "the A step (close-packed, with a square microfacet) on Cu(111)", "r²SCAN+rVV10": 1.13, "PBEsol": 1.17, "RPBE": 1.03}, {"member": "the A step (close-packed, with a square microfacet) on Ru(0001)", "r²SCAN+rVV10": 0.77, "PBEsol": 0.83, "RPBE": 0.71}, {"member": "the B step (close-packed, with a triangular microfacet) on Cu(111)", "r²SCAN+rVV10": 0.87, "PBEsol": 0.91, "RPBE": 0.75}, {"member": "the B step (close-packed, with a triangular microfacet) on Ru(0001)", "r²SCAN+rVV10": 0.23, "PBEsol": 0.3, "RPBE": 0.23}, {"member": "the step along [011] on Cu(100)", "r²SCAN+rVV10": 0.06, "PBEsol": 0.06, "RPBE": 0.0}, {"member": "the step along [1-11] on Mo(110)", "r²SCAN+rVV10": 0.46, "PBEsol": 0.47, "RPBE": 0.39}], "agreement": {"margin": 0.05, "all methods": {"on_each_member's_sign": {"agree": 5, "disagree": 0, "too_close_to_tell": 1}, "on_each_pair's_order": {"agree": 14, "disagree": 0, "too_close_to_tell": 1}}, "PBEsol against r²SCAN+rVV10": {"on_each_member's_sign": {"agree": 6, "disagree": 0}, "on_each_pair's_order": {"agree": 15, "disagree": 0}, "mean_difference": 0.0367, "mean_absolute_difference_as_percent_of_the_mean_size": 6.2, "mean_absolute_difference_in_changes_between_members_as_percent_of_their_mean_size": 6.6}, "RPBE against r²SCAN+rVV10": {"on_each_member's_sign": {"agree": 5, "disagree": 0, "too_close_to_tell": 1}, "on_each_pair's_order": {"agree": 14, "disagree": 0, "too_close_to_tell": 1}, "mean_difference": -0.0683, "mean_absolute_difference_as_percent_of_the_mean_size": 11.6, "mean_absolute_difference_in_changes_between_members_as_percent_of_their_mean_size": 9.6}}}]}